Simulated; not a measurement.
{"formula": "PdSb2O6", "space_group": "P4_2/mnm", "property": "effective masses", "method": {"name": "r²SCAN without spin–orbit coupling or phonons, as the bare bands' conductivity masses, averaged over each edge's carriers at 300 K", "program": "The DFT code and BoltzTraP2 26.3.1", "known_error": "Our tests don't cover masses that fail their checks, or that are from a gap under 0.1 eV."}, "notes": ["The remaining notes are on the crystal's structure and ground state.", "r²SCAN can choose the wrong magnetic order, or give one to a crystal that really has none."], "caution": "Some of these results are doubtful; see the notes after them.", "values": {"electron_mass_mₑ": null, "hole_mass_mₑ": null}, "structure": {"cell": {"a": 4.765, "c": 9.474}, "sites": [["Pd", "2a", 0, 0, 0], ["Sb", "4e", 0, 0, 0.3321], ["O", "4f", 0.3182, 0.3182, 0], ["O", "8j", 0.2962, 0.2962, 0.3199]], "relaxed_in": "r²SCAN", "starting_structure": "a guess, made by putting other elements into another crystal's structure, and relaxing or resizing it with learned potentials"}, "ground_state": {"method": "r²SCAN", "program": "dft", "energy_above_hull_meV_per_atom": 0, "magnetic_order": "antiferromagnetic"}, "notes_on_the_results": {"notes": ["Carrier masses, by BoltzTraP2 on the DFT code's bands in r²SCAN without spin–orbit coupling, whose gap is 0.09 eV. They are averaged over the carriers in all of a band edge's valleys at 300 K, with one relaxation time, and over magnetic domains. The figures in these notes are only a guide, and aren't given as values.", "Electrons: 0.33 mₑ in the ab plane and 0.26 along c, with a harmonic mean of 0.30. Their density-of-states mass, with all bands and valleys, is 0.31 mₑ. At the edge's own wavevector, the next band of its spin lies 1.71 eV higher. Among the states within 0.1 eV of the edge, that vertical distance falls to about 1.59 eV.", "Holes: 1.76 mₑ in the ab plane and 22.9 along c, with a harmonic mean of 2.55. Their density-of-states mass, with all bands and valleys, is 8.23 mₑ. At the edge's own wavevector, the next band of its spin lies 0.01 eV lower. Among the states within 0.1 eV of the edge, that vertical distance falls to zero.", "The magnetic cell is twice as large as the crystal's primitive cell. That folds the bands, so the next band can be the same one, brought from another wavevector.", "With a gap under 0.1 eV the masses are unsure, since a slight error in the levels could close it, or change a light mass greatly.", "The remaining notes are on the crystal's structure and ground state.", "The ground state's band edges weren't searched for again with spin–orbit coupling, so its gap with that may be too wide.", "Without a U, the gap in r²SCAN of a compound with moments on an open d shell can be several times too narrow."]}, "run_times": {"this_property": ["r²SCAN single point with band energies, 6 runs (36 atoms, 90 k-points, spin-polarised): from 65 s (bands at 28 k-points) to 4.8 min (bands at 320 k-points) on 16 vCPUs (AMD EPYC), summing to 21 min.", "BoltzTraP2, band interpolation and Boltzmann transport (36 atoms, 10 bands, 668 irreducible k-points): 12 s on 4 vCPUs (Intel Xeon).", "Together these used 5.5 vCPU-hours."]}}